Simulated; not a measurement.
{"step": "CH3CH(CH3)O* → CH3C(CH3)O* + H*", "face": "Al₃Ti(110)", "method": "r²SCAN+rVV10 single points in two plane-wave PAW programs, our DFT code and VASP 6.6.1 (at 600 eV, mostly on its GW or hard potentials, with real-space projectors and from a rough start in RPBE), on a saddle and the minima on its two sides, as rev-vdW-DF2 made them from a learned potential's path. They share the slab of 84 atoms, the k-mesh and the smearing. Both values are without spin, so that they can be compared. rev-vdW-DF2 found no moment at the saddle, though r²SCAN may have a lower, magnetic state. The minima needn't be the lowest states of the reactants and products, and a star marks what is adsorbed. This tests the programs, and says nothing of the functional's own error.", "bonded": {"before": "O to 2 Al", "top": "H to 1 Al and 1 Ti; O to 1 Al", "after": "H to 2 Al and 1 Ti; O to 1 Al"}, "top_above_the_minimum_before_it_eV": {"our DFT code": 1.715, "VASP": 1.721, "difference": "0.006 eV, 0.3% of their mean size"}, "top_above_the_minimum_after_it_eV": {"our DFT code": 0.457, "VASP": 0.456, "difference": "0.001 eV, 0.2% of their mean size"}, "run_times": ["r²SCAN+rVV10 single point on a slab in our DFT code, with a search for lower electronic states, 3 runs (95 atoms): 106 to 135 s each on 16 vCPUs (AMD EPYC)."]}